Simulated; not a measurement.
{"formula": "Cu6PaO8Cl", "space_group": "Fm-3m", "property": "effective masses", "method": {"name": "r²SCAN without spin–orbit coupling or phonons, as the bare bands' conductivity masses, averaged over each edge's carriers at 300 K", "program": "The DFT code and BoltzTraP2 26.3.1"}, "notes": ["The distance to the next band is the least at one k-point, among the states within 0.1 eV of the edge.", "The masses are averaged over magnetic domains.", "The moments are held in their order, which a real crystal may have lost at 300 K. Another order, even of nearly the same energy, can halve or double a heavy mass.", "In reality an actinide's 5f bands are much changed by spin–orbit coupling and by correlation, which are left out, so the figures for any edge that is made of them are only a rough guide.", "Coordinates of k are in the reciprocal axes of the conventional cell.", "The remaining notes are on the crystal's structure and ground state.", "Few compounds of Pa have been made, so a missing competing phase is likelier than usual.", "r²SCAN can choose the wrong magnetic order, or give one to a crystal that really has none."], "caution": "Some of these results are doubtful; see the notes after them.", "values": {"electron_mass_mₑ": 3.6, "electron_density_of_states_mass_mₑ": 7.2, "effective_density_of_conduction_states_at_300_K_per_cm3": 4.8e+20, "conduction_bottom_at": "near k = (0.79, 0.46, 0.04)", "distance_to_the_next_conduction_band_of_its_spin_eV": 0.06, "hole_mass_mₑ": 3.5, "hole_density_of_states_mass_mₑ": 5.9, "effective_density_of_valence_states_at_300_K_per_cm3": 3.6e+20, "valence_top_at": "near k = (0.56, 0.39, 0.03)", "distance_to_the_next_valence_band_of_its_spin_eV": 0.39}, "structure": {"cell": {"a": 9.302}, "sites": [["Cu", "24d", 0, 0.25, 0.25], ["Pa", "4a", 0, 0, 0], ["O", "32f", 0.1419, 0.1419, 0.1419], ["Cl", "4b", 0.5, 0.5, 0.5]], "relaxed_in": "r²SCAN", "starting_structure": "a guess, made by putting other elements into another crystal's structure, and relaxing or resizing it with learned potentials"}, "ground_state": {"method": "r²SCAN", "program": "dft", "energy_above_hull_meV_per_atom": 0, "magnetic_order": "antiferromagnetic"}, "notes_on_the_results": {"notes": ["HSE06 puts the valence top at X, so the holes' masses may differ from these.", "The gap of these bands, 0.82 eV, is well under HSE06's, 3.10, but HSE06 can overstate the gaps of such compounds, so either may be the nearer.", "The remaining notes are on the crystal's structure and ground state.", "The crystal's relaxation began in space group R3m with 16 atoms in the primitive cell, and ended within 0.03 Å of the higher symmetry of space group Fm-3m.", "Without a U, the gap in r²SCAN of a compound with moments on an open d shell can be several times too narrow."], "on_the_method": {"known_error": "We have no test on magnets or on bands as narrow as its electrons' and holes', whose masses depend strongly on the functional, and whose real carriers often hop as small polarons."}}, "run_times": {"this_property": ["r²SCAN single point with band energies, 6 runs (16 atoms, 6×6×6 k-mesh, spin-polarised): from 55 s (bands at 2 k-points) to 3.3 min (bands at 320 k-points) on 16 vCPUs (Intel Xeon), summing to 11 min.", "BoltzTraP2, band interpolation and Boltzmann transport (16 atoms, 10 bands, 692 irreducible k-points): 14 s on 4 vCPUs (AMD EPYC).", "Together these used 3.0 vCPU-hours."]}}